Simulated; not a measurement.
{"formula": "BaPt4Al6", "space_group": "P-6m2", "property": "orbital make-up of the electronic states", "method": {"name": "r²SCAN, with Löwdin's projections of the states", "program": "our DFT code", "known_error": "In our tests on 61 crystals, our DFT code and VASP agreed within 0.05 eV on a centre and 1 point on a share nine times in ten, but another choice of orbitals often changes a share by 10 to 60% of itself, and typically moves a centre by 0.1 eV, or by 0.3 for an early metal's d and 0.7 for a metal's p."}, "notes": ["Our DFT code projects the states on free atoms' orbitals, made orthogonal by Löwdin's method, and our own script averages over energy, so counts and shares are approximate.", "A shell's centre is the mean energy of the middle 80% of its filled states, over all its element's atoms, and its marks are the means around their 10% and 90% points. Its count includes its share of the bonds, so a formally empty shell has one too.", "Energies are from the Fermi level, and states are counted down to −12 eV, or −17 for Ba 5p and Al 3p. A shell may have gaps between its marks, so its centre is a mean and needn't be a level. Weight in a distant band can pull a mark far out, and the centre too.", "Densities of states are of both spins, and are converged to about 5%, except beside narrow peaks and in dips. Those at the Fermi level are averaged over about 0.1 eV, so beside a steep edge they take in its tail.", "The rest of the states lies in shells that aren't named, such as most elements' outer s, or in no orbital, as between the atoms. Most metals' empty p shells aren't projected on, so their neighbours' counts and shares take in part of that weight.", "The empty d shell of Ba is projected on for the shares, and not for the counts.", "The d shell of Ba is wide enough to take in part of the neighbours' states, so its weight at the Fermi level can be too high.", "These states are calculated without spin–orbit coupling, which would split Ba 5p and Pt 5d."], "structure": {"cell": {"a": 7.352, "c": 4.124}, "sites": [["Ba", "1a", 0, 0, 0], ["Pt", "1c", "1/3", "2/3", 0], ["Pt", "3k", 0.7948, 0.2052, 0.5], ["Al", "3j", 0.5336, 0.4664, 0], ["Al", "3k", 0.2042, 0.7958, 0.5]], "relaxed_in": "r²SCAN", "starting_structure": "a guess, made by putting other elements into a known structure and scaling its cell"}, "values": {"filled_shells": {"Ba 5p": {"electrons_per_atom": 5.9, "centre_eV": -12.95, "lower_mark_eV": -13.1, "upper_mark_eV": -10.4}, "Pt 5d": {"electrons_per_atom": 9.1, "centre_eV": -3.95, "lower_mark_eV": -5.8, "upper_mark_eV": -2.2}, "Al 3p": {"electrons_per_atom": 2.2, "centre_eV": -3.89, "lower_mark_eV": -8.3, "upper_mark_eV": -0.6}}, "states_at_the_fermi_level_per_eV_per_atom": 0.34, "mean_states_per_eV_per_atom_in_ranges_from_the_fermi_level": {"−1.5 to 0 eV": 0.36, "−0.3 to 0 eV": 0.32, "0 to 0.3 eV": 0.35, "0 to 1.5 eV": 0.27}, "shares_at_the_fermi_level_percent": {"Al 3p": 50, "Pt 5d": 19, "Ba 5d": 10, "the rest": 22}, "states_at_the_fermi_level_per_eV_per_atom_of_its_element": {"Ba 5d": 0.35, "Pt 5d": 0.18, "Al 3p": 0.31}}, "ground_state": {"method": "r²SCAN", "program": "our DFT code", "energy_above_hull_meV_per_atom": 47, "magnetic_order": "none"}, "notes_on_the_results": {"notes": ["Within 1.5 eV of the Fermi level the density of states, per eV and atom and averaged over about 0.1 eV, is highest (0.45) at −0.45 eV. Within 1.5 eV of the Fermi level it is lowest (0.15) at the upper end of that range."]}, "run_times": {"this_property": ["Our DFT code, r²SCAN single point with density of states, 2 runs (11 atoms, 324 k-points, 1,936-point k-mesh for the density of states): 26 to 42 s each on 16 vCPUs.", "Of these, the runs added for the analysis of the shells (methods run: r²SCAN) used 11 vCPU-minutes.", "Of these, the runs added for the analysis of the Fermi level (methods run: r²SCAN) used 6.9 vCPU-minutes.", "A calculation may also rest on runs that weren't added for it."]}}